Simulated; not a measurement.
{"material": "amorphous Si₅₉Ta₂₃Sc₁₈ oxynitride with 25% N", "family": "silicate, aluminate and oxynitride glasses", "design": {"Al": 0, "Mg": 0, "Sr": 0, "La": 0, "Y": 0, "Sc": 18, "Ta": 23, "Ti": 0, "nitrogen": 25}, "nominal_atomic_percent": {"Si": 21.07, "Ta": 8.21, "Sc": 6.43, "O": 48.21, "N": 16.07}, "method": "One small cell of this glass, which a learned potential quenched from the melt. r²SCAN in the DFT code relaxed the atoms without spin, in a cell whose volume the potential had set, and HSE06 was run on the result. A gap lies between a cell's highest filled and lowest empty levels at Γ, so tail and defect states count. The formation energy is from the elements' crystals and O₂ and N₂ molecules, with no correction. The quench is many orders of magnitude faster than any real melt's, and the glass has no hydrogen or pores, so a deposited film may be denser or lighter. This composition may crystallise, unmix or lose nitrogen when it is really melted.", "check_against_measurements": "None of these values has been checked against measurements.", "atoms_in_the_cell": {"N": 13, "O": 37, "Sc": 5, "Si": 17, "Ta": 6}, "shows_crystalline_order": false, "formation_energy_ev_per_atom": -2.488, "r2scan_gap_ev": 2.384, "hse06_gap_ev": 3.336, "relaxation": {"converged": true, "steps": 8, "energy_change_ev": -0.245, "largest_force_left_ev_per_angstrom": 0.024}, "structure_from_the_learned_potential": {"cubic_cell_side_angstrom": 10.221, "positions_angstrom": {"N": [[5.995, 3.905, 8.724], [8.254, 6.746, 4.556], [6.947, 6.576, 9.378], [2.69, 7.121, 3.069], [4.154, 4.715, 3.194], [5.629, 2.173, 2.911], [5.857, 9.367, 0.581], [0.371, 1.429, 5.354], [0.346, 0.512, 1.623], [3.108, 9.643, 2.033], [0.53, 6.8, 8.068], [9.272, 8.35, 6.488], [0.188, 3.081, 3.026]], "O": [[7.907, 1.948, 4.649], [2.08, 2.386, 9.882], [3.264, 2.522, 4.604], [7.474, 1.773, 7.889], [6.874, 9.154, 5.284], [8.099, 4.898, 7.399], [0.48, 7.982, 1.712], [4.756, 0.625, 5.852], [5.609, 3.016, 5.481], [4.675, 6.881, 1.099], [6.476, 5.969, 2.262], [5.263, 1.668, 9.792], [8.896, 5.212, 2.26], [3.021, 2.286, 2.074], [4.579, 8.857, 4.151], [9.542, 8.986, 9.396], [2.218, 7.013, 0.144], [3.808, 6.474, 5.425], [9.944, 4.162, 5.672], [1.051, 9.523, 7.456], [1.219, 5.335, 1.88], [7.19, 4.304, 4.009], [9.298, 9.43, 4.224], [3.347, 6.74, 8.099], [0.088, 2.911, 8.096], [7.49, 2.166, 0.297], [8.142, 7.95, 1.647], [10.132, 3.804, 0.338], [5.711, 5.989, 7.085], [2.029, 9.289, 4.593], [3.632, 2.666, 7.29], [1.987, 4.681, 9.022], [7.979, 0.301, 1.966], [4.608, 4.273, 0.711], [2.589, 10.019, 9.774], [4.8, 8.453, 6.788], [1.952, 4.939, 4.689]], "Sc": [[8.818, 2.8, 6.827], [9.389, 6.018, 6.405], [3.801, 8.688, 0.298], [9.316, 1.213, 3.345], [4.013, 3.305, 9.203]], "Si": [[10.173, 8.392, 7.974], [4.05, 2.952, 3.101], [6.711, 5.33, 8.218], [1.941, 6.326, 8.841], [6.66, 2.434, 9.105], [10.175, 4.309, 1.879], [3.111, 8.764, 3.454], [4.412, 6.878, 6.859], [1.639, 6.866, 1.726], [7.771, 5.648, 3.351], [4.298, 2.18, 5.943], [8.283, 8.36, 5.067], [4.92, 5.375, 1.794], [0.92, 3.408, 9.35], [6.626, 2.819, 4.226], [5.276, 9.355, 5.525], [3.165, 5.81, 4.099]], "Ta": [[9.45, 9.242, 1.063], [6.305, 0.981, 1.248], [6.574, 7.485, 0.693], [1.057, 3.213, 4.685], [0.549, 9.778, 5.62], [2.155, 0.844, 1.063]]}}, "structure_relaxed_by_dft": {"cubic_cell_side_angstrom": 10.221, "positions_angstrom": {"N": [[6.043, 3.91, 8.77], [8.231, 6.77, 4.56], [6.945, 6.597, 9.395], [2.695, 7.11, 3.062], [4.175, 4.711, 3.184], [5.638, 2.187, 2.886], [5.847, 9.363, 0.592], [0.374, 1.432, 5.346], [0.333, 0.469, 1.631], [3.072, 9.628, 2.017], [0.532, 6.818, 8.057], [9.263, 8.382, 6.49], [0.209, 3.086, 3.063]], "O": [[7.913, 1.928, 4.589], [2.049, 2.393, 9.886], [3.295, 2.533, 4.6], [7.491, 1.803, 7.865], [6.857, 9.183, 5.271], [8.099, 4.928, 7.394], [0.459, 7.925, 1.71], [4.738, 0.625, 5.855], [5.662, 3.004, 5.499], [4.681, 6.896, 1.126], [6.501, 5.935, 2.235], [5.288, 1.673, 9.794], [8.949, 5.241, 2.313], [3.023, 2.266, 2.074], [4.574, 8.853, 4.139], [9.551, 8.984, 9.399], [2.223, 7.04, 0.133], [3.799, 6.441, 5.422], [9.917, 4.19, 5.654], [1.04, 9.529, 7.433], [1.267, 5.305, 1.846], [7.22, 4.308, 4.02], [9.305, 9.438, 4.244], [3.34, 6.707, 8.085], [0.061, 2.957, 8.115], [7.543, 2.048, 0.265], [8.126, 7.974, 1.68], [10.094, 3.775, 0.374], [5.706, 5.978, 7.099], [2.02, 9.247, 4.6], [3.656, 2.707, 7.273], [1.948, 4.699, 9.041], [7.955, 0.29, 2.0], [4.541, 4.317, 0.684], [2.618, 10.065, 9.776], [4.784, 8.433, 6.764], [1.931, 4.92, 4.631]], "Sc": [[8.804, 2.826, 6.85], [9.389, 6.021, 6.392], [3.784, 8.721, 0.308], [9.318, 1.19, 3.351], [4.043, 3.316, 9.215]], "Si": [[10.171, 8.397, 7.967], [4.059, 2.938, 3.093], [6.71, 5.345, 8.237], [1.931, 6.326, 8.836], [6.683, 2.42, 9.11], [10.198, 4.32, 1.893], [3.109, 8.757, 3.447], [4.407, 6.86, 6.853], [1.656, 6.848, 1.708], [7.772, 5.658, 3.355], [4.325, 2.197, 5.941], [8.257, 8.377, 5.078], [4.922, 5.378, 1.776], [0.903, 3.419, 9.376], [6.63, 2.817, 4.205], [5.26, 9.36, 5.522], [3.173, 5.783, 4.092]], "Ta": [[9.455, 9.197, 1.052], [6.309, 0.947, 1.247], [6.564, 7.494, 0.72], [1.031, 3.226, 4.728], [0.546, 9.773, 5.613], [2.12, 0.858, 1.044]]}}, "run_times": ["a learned potential's quench at 7 K/ps in LAMMPS, 4 melts to a run, 4 runs (398 to 403 atoms): 4,230 to 4,466 s each on 4 vCPUs (AMD EPYC).", "a learned potential's quench of 6 small cells in LAMMPS (78 atoms): 223 s on 4 vCPUs (AMD EPYC).", "r²SCAN relaxation, 6 runs (78 to 81 atoms): 32 to 181 s each on 16 vCPUs (AMD EPYC, Intel Xeon).", "r²SCAN single point, 6 runs (78 to 81 atoms): 5 to 14 s each on 16 vCPUs (AMD EPYC, Intel Xeon).", "HSE06 single point, 6 runs (78 to 81 atoms): 14 to 49 s each on 16 vCPUs (AMD EPYC, Intel Xeon)."]}